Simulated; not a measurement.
{"title": "Re dissolved in Ta₂AlC", "series": ["Guests in Ta₂AlC, between the sites", "Guests in Ta₂AlC, on the Al site", "Guests in Ta₂AlC, on the Ta site", "Re in conducting carbides, between the sites", "Re in conducting carbides, on a metal's site"], "method": "Plane-wave PAW DFT in our DFT code, in a neutral periodic cell of the ideal crystal, of fixed size, at 0 K, with no zero-point energy or spin–orbit coupling. The learned potential PET-OMat-S 1.0 proposed starting structures, and gives none of the values. r²SCAN relaxed them with quicker settings: a 2×2×2 k-mesh, a smearing of 0.2 eV, coarser grids, larger cores for a host's late metals, and plane waves that fade out around 390 eV. r²SCAN's energies are single points at those structures, on a 6×6×5 mesh (interpolated from a coarser one) with that cutoff at 450 eV and a search for lower electronic and magnetic states, and are extrapolated from a smearing of 0.1 eV to none. PBEsol, RPBE and optB86b-vdW gave single points on the coarse mesh, with spin only where r²SCAN has moments and with those structures stretched to each one's own lattice, and take r²SCAN's correction for the mesh. Tantalum has 13 valence electrons.", "definitions": "A solution energy is that of putting one guest atom in the crystal, and is positive where that costs energy. The guest comes from hexagonal close-packed Re. A removed host atom joins its own pure element (body-centred cubic Ta; face-centred cubic Al; diamond), so energies for different sites aren't for one equilibrium. A relaxation volume is by how much the defect would swell the crystal at a fixed shape (which the bulk modulus also assumes), from the cell's pressure. The strain energy is roughly what that swelling would take off the solution energy, and hasn't been taken off.", "known_errors": "These solution energies haven't been checked against measurements. In tests, a final mesh 1.6 times as dense moved 9 solution energies by 0.03 eV on average (0.9% of their size, and 0.06 eV at most). Cells of twice the size moved 15 solution energies by 0.05 eV on average (1.4% of their size, and 0.19 eV at most). VASP in our DFT code's place moved 9 solution energies by 0.01 eV on average (0.3% of their size, and 0.03 eV at most).", "host": {"name": "Ta₂AlC", "structure": "layered MAX phase", "space_group": "P6_3/mmc (194)", "r²SCAN lattice constants, Å": [3.076, 3.076, 13.93], "r²SCAN bulk modulus, GPa": 205, "supercell": "128 sites, at least 12.3 Å from their images", "formation energy, eV per atom": {"r²SCAN": -0.62, "PBEsol": -0.58, "RPBE": -0.56, "optB86b-vdW": -0.57}}, "sites": {"on the Ta site": {"solution energy, eV": {"against pure Ta": {"r²SCAN": 1.61, "PBEsol": 1.48, "RPBE": 1.49, "optB86b-vdW": 1.49}}, "agreement": "r²SCAN, PBEsol, RPBE and optB86b-vdW put it from 1.48 to 1.61 eV, a spread of 8% of r²SCAN's value.", "in r²SCAN": {"guest's nearest atoms' distances, Å": {"C": [2.15, 2.16, 2.16], "Al": [2.77, 2.78]}, "guest's moment, μB": 0.0, "relaxation volume, Å³": -3.4, "those distances in the perfect crystal, Å": {"C": [2.18, 2.18, 2.18]}, "guest's distance from the site, Å": 0.02, "largest move of a host atom, Å": 0.09, "strain energy of the fixed cell, eV": 0.0, "atoms around the guest (x y z from it, Å)": "C 0.00 -1.75 -1.24; C 1.53 0.90 -1.24; C -1.53 0.90 -1.24; Al -1.46 -0.83 2.20; Al 1.47 -0.83 2.21; Al 0.00 1.71 2.21; Ta -1.53 -0.86 -2.49; Ta 1.53 -0.86 -2.49; Ta 1.53 -2.64 0.01; Ta -1.53 -2.64 0.01; Ta 3.05 0.01 0.01; Ta -3.05 0.01 0.01; Ta 1.52 2.65 0.01; Ta -1.53 2.65 0.01; Ta 0.00 1.80 -2.49"}}, "on the Al site": {"solution energy, eV": {"against pure Al": {"r²SCAN": 1.28, "PBEsol": 1.34, "RPBE": 1.17, "optB86b-vdW": 1.27}}, "agreement": "r²SCAN, PBEsol, RPBE and optB86b-vdW put it from 1.17 to 1.34 eV, a spread of 13% of r²SCAN's value.", "in r²SCAN": {"guest's nearest atoms' distances, Å": {"Ta": [2.84, 2.84, 2.85, 2.85, 2.86, 2.86], "Al": [2.98, 2.98, 2.99, 2.99, 2.99, 2.99]}, "guest's moment, μB": 0.0, "relaxation volume, Å³": 1.4, "those distances in the perfect crystal, Å": {"Ta": [2.85, 2.85, 2.85, 2.85, 2.85, 2.85], "Al": [3.08, 3.08, 3.08, 3.08, 3.08, 3.08]}, "guest's distance from the site, Å": 0.01, "largest move of a host atom, Å": 0.09, "strain energy of the fixed cell, eV": 0.0, "atoms around the guest (x y z from it, Å)": "Ta 1.52 0.86 -2.24; Ta -1.52 0.86 -2.24; Ta 1.52 0.87 2.25; Ta -1.52 0.87 2.25; Ta 0.00 -1.77 -2.24; Ta 0.00 -1.77 2.25; Al 1.49 2.58 0.00; Al -1.49 2.59 0.00; Al -1.50 -2.58 0.00; Al -2.99 -0.01 0.00; Al 2.99 -0.01 0.00; Al 1.50 -2.58 0.00"}}, "added, as an interstitial": {"solution energy, eV": {"r²SCAN": 2.2, "PBEsol": 2.36, "RPBE": 2.24, "optB86b-vdW": 2.23}, "agreement": "r²SCAN, PBEsol, RPBE and optB86b-vdW put it from 2.20 to 2.36 eV, a spread of 7% of r²SCAN's value.", "in r²SCAN": {"form": "The guest lies off the sites, 0.96 Å from the nearest. Empty or shared sites: Al (1.0 Å from the guest), Al (3.4 Å from the guest). An atom of Al lies off the sites, 2.36 Å from the guest. An atom of Al (4.1 Å from the guest) lies off the sites, 2.47 Å from an atom of Al.", "guest's nearest atoms' distances, Å": {"Al": [2.36, 2.47, 2.56, 2.87], "Ta": [2.65, 2.65, 2.79, 2.79]}, "guest's moment, μB": 0.0, "relaxation volume, Å³": 13.7, "atoms around the guest (x y z from it, Å)": "Al 0.71 2.25 0.00; Al -0.87 -2.32 0.00; Al -2.48 0.65 0.00; Ta 0.71 -1.20 -2.26; Ta 0.71 -1.20 2.26; Ta -0.83 1.49 2.21; Ta -0.83 1.49 -2.21; Al 2.18 -1.88 0.00; Ta -2.31 -1.16 -2.20; Ta -2.31 -1.16 2.20; Ta 2.28 1.50 2.16; Ta 2.28 1.50 -2.16", "strain energy of the fixed cell, eV": 0.07}}}, "run_times": ["r²SCAN relaxation of the perfect supercell, in our DFT code (128 atoms): 80 s on 16 vCPUs (AMD EPYC).", "r²SCAN single points at the full cutoff, on the fine mesh with a search for lower electronic states, and on the coarse mesh, in our DFT code (128 atoms): 339 s on 32 vCPUs (AMD EPYC).", "single points in PBEsol, RPBE, optB86b-vdW, in our DFT code (128 atoms): 121 s on 8 vCPUs (AMD EPYC).", "relaxations of a reference crystal or molecule in each functional, in our DFT code, 10 runs (1 to 8 atoms): 5 to 43 s each on 8 vCPUs (AMD EPYC).", "a search for single sites' forms with the learned potential PET-OMat-S 1.0, which only proposes structures, 2 runs (128 atoms): 107 to 126 s each on 4 vCPUs (AMD EPYC).", "r²SCAN relaxations of one site, in our DFT code, 2 runs (128 atoms): 260 to 323 s each on 8 vCPUs (AMD EPYC 9755).", "r²SCAN single points at the full cutoff, on the fine mesh with a search for lower electronic states, and on the coarse mesh, in our DFT code, 8 runs (128 to 129 atoms): 34 to 48 s each on one H100.", "single points in PBEsol, RPBE, optB86b-vdW, in our DFT code, 3 runs (128 to 129 atoms): 12 to 51 s each on one H100.", "a search for forms and paths with the learned potential PET-OMat-S 1.0, which only proposes structures (129 atoms): 1,963 s on 8 vCPUs (AMD EPYC).", "a stretch of the search for the lowest path, which is many r²SCAN relaxations and elastic bands, in our DFT code (129 atoms): 1,244 s on one H100."]}